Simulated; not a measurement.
{"material": "Pnma NiSi(001) on I4₁/amd HfSiO₄(110)", "family": "metals on semiconductors and insulators", "design": {"substrate": "HfSiO4", "film": "NiSi", "fit": 1}, "method": "One abrupt interface between two stoichiometric slabs in vacuum, at 0 K, with the film strained to the substrate. Indices are on the axes of each space group's standard setting. Each crystal was relaxed beforehand in r²SCAN+rVV10 in VASP. The learned potential PET-MAD ranked its faces and endings, and with D3 chose the arrangement, and but for magnetic metals and some other magnets set the film's thinning and inner displacements and each slab's far face, which DFT holds as they are. r²SCAN+rVV10 in our DFT code (PAW, 480 eV, dipole correction) relaxed up to 6 Å on each side of the interface, and the same atoms of each slab alone, for up to three pairs of endings. The values are those of the pair with the highest work of separation less the cost of its two cuts, which is the potential's less what the bare slabs gain in DFT. Band edges are those of the unstrained bulk crystals in HSE06, plus any spin–orbit shift from r²SCAN in VASP, lined up by the atoms' potentials in each slab's middle, and followed to the interface along any field there.", "check_against_measurements": {"summary": "The barriers were compared with published measurements on 249 pairs, whatever face was measured and with a pair's two barriers related by its measured gap, and were 0.45 eV off for electrons and 0.53 for holes (root mean square), with the largest misses on wide gaps. Their differences between two substrates under one metal beat predicting none, though for electrons only narrowly without the gaps of over 5 eV, but those between two metals on one substrate didn't: they were 0.44 eV off against 0.38, though 70% of those measured at 0.2 eV or more had the right sign. The works were compared with those of 62 pairs, mostly from liquid drops on ceramics or glass and then raised by 28% (the median by which the solid metals' calculated surface energies exceed their liquids' measured surface tensions), and were 0.76 J/m² too high on average, most of all on nitrides, SiC and diamond, and their differences were worse than predicting none (1.04 against 0.54 J/m²). The dipole is unchecked. Where two metals' barriers were calculated to differ by 0.65 eV or more, the measured difference was typically a third of that, so a ranking of metals is the calculation's, and may not hold in real contacts. The 25 electron barriers that were calculated at 0.6 eV or less, with 1.5 eV or more for holes, were 0.5 eV too low on average. About a fifth of the library was added after this comparison: most of its magnets, ordered alloys and semimetals, every crystal of over 24 atoms, and those with Pr, Nd or a noble gas. Eleven electron barriers with those metals, seven of them Cr's, were then 0.77 eV off, or 0.43 without Cr on BN, which was 2.2 eV too low. Three more were stopped unfinished.", "properties": {"electron barrier": {"bar": "missed, with an error in a change of substrate of 0.63 eV, against a bar of 0.40 and 1.31 for predicting no change", "least_change_taken_as_resolved": "0.65 eV"}, "hole barrier": {"bar": "missed, with an error in a change of substrate of 0.80 eV, against a bar of 0.40 and 1.71 for predicting no change", "least_change_taken_as_resolved": "0.8 eV"}}, "failed": {"a barrier's change between two metals on one substrate": "an error of 0.44 eV, against a bar of 0.40 and 0.38 for predicting no change", "work of separation": "an error in a change of 1.04 J/m², against a bar of 0.45 and 0.54 for predicting no change"}}, "known_limit": "Against measurements of liquid metals on crystals with a gap, this method's works of separation did worse than predicting no change. They are those of ideal, clean faces, and can be many times the measured ones, above all on diamond, SiC and nitrides.", "warnings": ["Nothing tests how far the two crystals would react in time, or whether this interface could be grown. Other faces, endings or oxygen contents can give very different values."], "substrate": {"formula": "HfSiO4", "space_group": "I4_1/amd", "lattice_lengths_A": [6.557, 6.557, 5.963], "face": "(110)", "cells_in_the_ending": 1, "outer_planes_before_relaxing": "O₂, HfSi at 0.9 Å, O₂ at 1.7 Å, O₂ at 2.3 Å", "on_the_relaxed_bare_face": "each element's outermost atom lies at a depth of 0.0 Å for O, 0.8 Å for Si and 1.0 Å for Hf", "hse06_gap_eV": 7.29, "r2scan_rvv10_gap_without_spin_orbit_coupling_eV": 6.06, "spin_orbit_coupling_included": true, "bare_ionisation_energy_eV": 9.47, "bare_electron_affinity_eV": 2.18}, "film": {"formula": "NiSi", "space_group": "Pnma", "lattice_lengths_A": [5.109, 3.329, 5.567], "face": "(001)", "cells_in_the_ending": 1, "outer_planes_before_relaxing": "Si, Ni at 0.6 Å, Ni at 1.3 Å, Si at 1.9 Å", "on_the_relaxed_bare_face": "each element's outermost atom lies at a depth of 0.0 Å for Si and 0.7 Å for Ni", "note": "The lattice lengths are the unstrained crystal's, and the bare levels the strained film's.", "bare_work_function_eV": 4.65}, "fit": "5 cells of NiSi(001) on 3 of HfSiO₄(110), with [1-10] along [001], in 82.9 Å² and 244 atoms; the film is strained by −0.2% and −2.2% in the plane and +1.6% along its normal", "values": {"electron_barrier_eV": 2.04, "hole_barrier_eV": 5.25, "work_of_separation_J_per_m2": 1.14, "shortest_distance_across_A": 1.71, "interface_dipole_eV": 0.43}, "standard_errors": {}, "definitions": {"electron_barrier_eV": "The substrate's conduction edge less the Fermi level.", "hole_barrier_eV": "The Fermi level less the substrate's valence edge.", "work_of_separation_J_per_m2": "The energy to part the interface into two relaxed slabs, with the film still strained.", "shortest_distance_across_A": "The shortest distance between an atom of the substrate and one of the film.", "interface_dipole_eV": "How far joining raises the film's levels against the substrate's, from where a common vacuum level puts them."}, "search": ["the learned potential PET-MAD, with D3's dispersion, relaxed 32 placings, and has a work of separation of 1.26 J/m² for this one", "HfSiO₄ ends, before relaxing and in one cell of its face, in O₂, HfSi at 0.9 Å, O₂ at 1.7 Å, O₂ at 2.3 Å", "NiSi ends, before relaxing and in one cell of its face, in Si, Ni at 0.6 Å, Ni at 1.3 Å, Si at 1.9 Å"], "other_endings": [], "bonding": "shortest distance across 1.71 Å (Si–O, the film's atom first); contacts within 1.17 times their covalent radii and 0.7 Å of both atoms' shortest: Si–O 3.6 per nm² at 1.71–1.77 Å, Ni–O 2.4 per nm² at 2.10–2.16 Å, Si–Hf 2.4 per nm² at 2.73–2.75 Å, Ni–Hf 1.2 per nm² at 2.99 Å", "structure": {"cell_A": [[3.225, 5.015, 0.0], [-13.312, 5.015, 0.0], [0.0, 0.0, 46.08]], "symbols": "O O Hf Si O O O O Hf Si O O O O Hf Si O O O O Hf Si O O O O Hf Si O O O O Hf Si O O O O Hf Si O O O O Hf Si O O O O Hf Si O O O O Hf Si O O O O Hf Si O O O O Hf Si O O O O Hf Si O O O O Hf Si O O O O Hf Si O O O O Hf Si O O O O Hf Si O O O O Hf Si O O O O Hf Si O O O O Hf Si O O O O Hf Si O O O O Hf Si O O O O Hf Si O O O O Hf Si O O Si Ni Ni Si Si Ni Ni Si Si Ni Ni Si Si Ni Ni Si Si Ni Ni Si Si Ni Ni Si Si Ni Ni Si Si Ni Ni Si Si Ni Ni Si Si Ni Ni Si Si Ni Ni Si Si Ni Ni Si Si Ni Ni Si Si Ni Ni Si Si Ni Ni Si Si Ni Ni Si Si Ni Ni Si Si Ni Ni Si Si Ni Ni Si Si Ni Ni Si Si Ni Ni Si Si Ni Ni Si Si Ni Ni Si Si Ni Ni Si Si Ni Ni Si", "substrate_atoms": 144, "positions_from_the_learned_potential_A": [[-3.63, 6.09, 6.83], [-8.72, 8.94, 6.81], [-5.05, 5.01, 7.87], [-3.43, 7.52, 7.61], [-4.78, 7.23, 8.56], [-7.61, 7.83, 8.58], [-6.48, 5.44, 9.25], [-9.13, 4.59, 9.26], [-6.19, 7.52, 10.08], [-2.29, 5.02, 10.11], [-7.93, 6.38, 10.96], [-7.66, 3.65, 10.96], [-7.19, 8.67, 11.56], [-5.18, 6.38, 11.55], [-6.66, 2.51, 12.42], [-5.04, 5.02, 12.42], [-11.86, 4.57, 13.28], [-3.74, 5.46, 13.28], [-4.88, 7.96, 13.88], [-7.49, 7.08, 13.88], [-2.29, 5.02, 14.74], [-6.19, 7.52, 14.74], [-9.55, 3.88, 15.59], [-6.05, 6.15, 15.59], [-3.29, 6.15, 16.2], [-9.08, 8.89, 16.2], [-5.04, 5.02, 17.05], [-6.66, 2.51, 17.05], [-4.74, 7.08, 17.91], [-7.64, 7.96, 17.91], [-6.5, 5.46, 18.51], [-9.1, 4.57, 18.51], [-6.19, 7.52, 19.37], [-2.29, 5.02, 19.37], [-7.95, 6.37, 20.27], [-7.66, 3.67, 20.26], [-7.18, 8.65, 20.89], [-5.17, 6.4, 20.87], [-6.65, 2.54, 21.68], [-5.02, 5.03, 21.71], [-11.81, 4.48, 22.62], [-3.72, 5.49, 22.59], [-4.86, 8.0, 23.2], [-7.5, 7.06, 23.24], [-7.71, 5.02, 24.05], [-6.15, 7.5, 24.06], [-9.63, 3.93, 24.79], [-5.96, 6.15, 24.9], [-9.14, 6.09, 6.83], [-0.93, 3.93, 6.81], [-10.56, 5.01, 7.87], [-8.94, 7.52, 7.61], [-10.29, 7.23, 8.56], [0.19, 2.81, 8.58], [-11.99, 5.44, 9.25], [1.9, 4.59, 9.26], [1.61, 2.51, 10.08], [-7.8, 5.02, 10.11], [-0.13, 1.36, 10.96], [-9.95, 8.67, 10.96], [0.61, 3.65, 11.56], [-10.69, 6.38, 11.55], [-8.94, 7.52, 12.42], [-10.56, 5.02, 12.42], [-0.84, 4.57, 13.28], [-9.25, 5.46, 13.28], [-10.4, 7.96, 13.88], [0.31, 2.07, 13.88], [-7.8, 5.02, 14.74], [1.61, 2.51, 14.74], [1.47, 3.88, 15.59], [-11.56, 6.15, 15.59], [-8.8, 6.15, 16.2], [-1.28, 3.88, 16.2], [-10.56, 5.02, 17.05], [-8.94, 7.52, 17.05], [-10.25, 7.08, 17.91], [0.16, 2.95, 17.91], [-12.01, 5.46, 18.51], [1.92, 4.57, 18.51], [1.61, 2.51, 19.37], [-7.8, 5.02, 19.37], [-0.15, 1.35, 20.25], [-9.95, 8.68, 20.28], [0.6, 3.65, 20.84], [-10.72, 6.38, 20.92], [-8.95, 7.48, 21.72], [-10.53, 4.99, 21.74], [-0.84, 4.57, 22.53], [-9.26, 5.48, 22.63], [-10.52, 8.04, 23.39], [0.33, 1.96, 23.02], [-13.26, 5.02, 23.91], [1.41, 2.51, 24.11], [0.58, 3.67, 24.88], [-11.76, 6.14, 24.93], [-1.34, 1.08, 6.83], [-6.44, 3.93, 6.81], [0.47, 5.01, 7.87], [-1.14, 2.51, 7.61], [-2.49, 2.21, 8.56], [-5.32, 2.81, 8.58], [-0.97, 5.44, 9.25], [-3.61, 4.59, 9.26], [-3.9, 2.51, 10.08], [-0.0, 0.0, 10.11], [-2.42, 6.38, 10.96], [-2.15, 3.65, 10.96], [-4.91, 3.65, 11.56], [-2.89, 1.36, 11.55], [-1.14, 2.51, 12.42], [0.47, 5.02, 12.42], [-6.35, 4.57, 13.28], [1.77, 5.46, 13.28], [-2.6, 2.95, 13.88], [-5.2, 2.07, 13.88], [3.22, 5.02, 14.74], [-3.9, 2.51, 14.74], [-4.04, 3.88, 15.59], [-0.54, 6.15, 15.59], [-1.0, 1.14, 16.2], [-6.8, 3.88, 16.2], [0.47, 5.02, 17.05], [-1.14, 2.51, 17.05], [-2.45, 2.07, 17.91], [-5.35, 2.95, 17.91], [-0.98, 5.46, 18.51], [-3.59, 4.57, 18.51], [-3.9, 2.51, 19.37], [3.22, 5.02, 19.37], [-2.42, 6.37, 20.26], [-2.16, 3.66, 20.25], [-4.89, 3.67, 20.86], [-2.88, 1.37, 20.86], [-1.16, 2.49, 21.66], [0.47, 5.0, 21.69], [-6.3, 4.59, 22.59], [1.7, 5.43, 22.66], [-2.53, 2.91, 23.24], [-5.19, 2.15, 23.18], [-2.21, 5.07, 23.92], [-3.88, 2.53, 24.08], [-3.85, 3.98, 24.87], [-0.72, 6.18, 24.94], [-9.99, 6.79, 39.27], [1.65, 3.25, 38.79], [-1.62, 0.79, 38.13], [-10.03, 9.28, 37.63], [-11.65, 7.46, 36.63], [-9.97, 5.91, 36.03], [-10.01, 8.43, 35.39], [1.62, 4.97, 34.76], [-9.98, 6.78, 33.85], [1.64, 3.33, 33.23], [-1.62, 0.82, 32.56], [-10.02, 9.29, 31.94], [-11.63, 7.51, 31.0], [-9.97, 5.95, 30.41], [-9.9, 8.43, 29.76], [1.64, 4.95, 29.25], [-9.8, 6.83, 28.07], [1.74, 3.24, 27.85], [-1.61, 0.66, 27.08], [-10.0, 9.21, 26.54], [-6.68, 6.79, 39.27], [-8.36, 8.27, 38.79], [-11.62, 5.8, 38.13], [-9.94, 4.27, 37.63], [-8.34, 7.46, 36.63], [-6.66, 5.91, 36.03], [-6.7, 8.43, 35.39], [-11.61, 4.97, 34.76], [-6.68, 6.78, 33.85], [-8.36, 8.34, 33.23], [-11.62, 5.84, 32.56], [-9.94, 4.27, 31.94], [-8.33, 7.47, 31.07], [-6.64, 5.91, 30.47], [-6.74, 8.45, 29.82], [-11.57, 5.06, 29.08], [-6.75, 6.76, 28.35], [-8.16, 8.39, 27.61], [-11.57, 5.84, 26.95], [-9.8, 4.44, 26.41], [-3.29, 1.77, 39.27], [-4.97, 3.25, 38.79], [-5.01, 5.8, 38.13], [-3.33, 4.27, 37.63], [-4.95, 2.45, 36.63], [-0.04, 5.91, 36.03], [-3.31, 3.41, 35.39], [-4.99, 4.97, 34.76], [-3.29, 1.76, 33.85], [-4.97, 3.33, 33.23], [-5.01, 5.84, 32.56], [-3.33, 4.27, 31.94], [-4.97, 2.46, 31.02], [-0.1, 5.91, 30.39], [-3.32, 3.39, 29.74], [-5.03, 4.94, 29.11], [-3.27, 1.72, 28.17], [-4.97, 3.23, 27.7], [-5.33, 5.74, 26.95], [-3.49, 4.42, 26.54], [-3.38, 6.79, 39.27], [-8.27, 3.25, 38.79], [-8.32, 5.8, 38.13], [-6.64, 4.27, 37.63], [-5.03, 7.46, 36.63], [-3.35, 5.91, 36.03], [-6.62, 3.41, 35.39], [-8.3, 4.97, 34.76], [-3.37, 6.78, 33.85], [-8.28, 3.33, 33.23], [-8.32, 5.84, 32.56], [-6.63, 4.27, 31.94], [-5.03, 7.48, 31.03], [-3.35, 5.89, 30.32], [-6.63, 3.34, 29.74], [-8.3, 4.96, 29.21], [-3.47, 6.76, 27.97], [-8.44, 3.27, 27.79], [-8.1, 5.69, 26.99], [-6.76, 3.88, 26.4], [0.01, 1.77, 39.27], [-1.66, 3.25, 38.79], [-1.7, 5.8, 38.13], [-0.02, 4.27, 37.63], [-1.64, 2.45, 36.63], [0.04, 0.89, 36.03], [-0.0, 3.41, 35.39], [-1.68, 4.97, 34.76], [0.02, 1.76, 33.85], [-1.66, 3.33, 33.23], [-1.7, 5.84, 32.56], [-0.02, 4.27, 31.94], [-1.67, 2.45, 31.02], [0.07, 0.92, 30.4], [-0.04, 3.4, 29.77], [-1.7, 4.95, 29.04], [-0.01, 1.8, 28.13], [-1.73, 3.28, 27.53], [-1.57, 5.66, 26.79], [0.16, 4.01, 26.49]], "relaxed_positions_A": [[-3.63, 6.09, 6.83], [-8.72, 8.94, 6.81], [-5.05, 5.01, 7.87], [-3.43, 7.52, 7.61], [-4.78, 7.23, 8.56], [-7.61, 7.83, 8.58], [-6.48, 5.44, 9.25], [-9.13, 4.59, 9.26], [-6.19, 7.52, 10.08], [-2.29, 5.02, 10.11], [-7.93, 6.38, 10.96], [-7.66, 3.65, 10.96], [-7.19, 8.67, 11.56], [-5.18, 6.38, 11.55], [-6.66, 2.51, 12.42], [-5.04, 5.02, 12.42], [-11.86, 4.57, 13.28], [-3.74, 5.46, 13.28], [-4.88, 7.96, 13.88], [-7.49, 7.08, 13.88], [-2.29, 5.02, 14.74], [-6.19, 7.52, 14.74], [-9.55, 3.88, 15.59], [-6.05, 6.15, 15.59], [-3.29, 6.15, 16.2], [-9.08, 8.89, 16.2], [-5.04, 5.02, 17.05], [-6.66, 2.51, 17.05], [-4.74, 7.08, 17.91], [-7.64, 7.96, 17.91], [-6.5, 5.46, 18.51], [-9.1, 4.57, 18.51], [-6.19, 7.52, 19.37], [-2.29, 5.02, 19.37], [-7.96, 6.38, 20.24], [-7.65, 3.65, 20.22], [-7.17, 8.65, 20.85], [-5.18, 6.39, 20.84], [-6.66, 2.55, 21.69], [-5.02, 5.03, 21.7], [-11.83, 4.49, 22.58], [-3.71, 5.5, 22.55], [-4.89, 8.01, 23.12], [-7.5, 7.07, 23.2], [-7.71, 5.03, 24.07], [-6.14, 7.49, 24.03], [-9.61, 3.92, 24.77], [-5.93, 6.13, 24.83], [-9.14, 6.09, 6.83], [-0.93, 3.93, 6.81], [-10.56, 5.01, 7.87], [-8.94, 7.52, 7.61], [-10.29, 7.23, 8.56], [0.19, 2.81, 8.58], [-11.99, 5.44, 9.25], [1.9, 4.59, 9.26], [1.61, 2.51, 10.08], [-7.8, 5.02, 10.11], [-0.13, 1.36, 10.96], [-9.95, 8.67, 10.96], [0.61, 3.65, 11.56], [-10.69, 6.38, 11.55], [-8.94, 7.52, 12.42], [-10.56, 5.02, 12.42], [-0.84, 4.57, 13.28], [-9.25, 5.46, 13.28], [-10.4, 7.96, 13.88], [0.31, 2.07, 13.88], [-7.8, 5.02, 14.74], [1.61, 2.51, 14.74], [1.47, 3.88, 15.59], [-11.56, 6.15, 15.59], [-8.8, 6.15, 16.2], [-1.28, 3.88, 16.2], [-10.56, 5.02, 17.05], [-8.94, 7.52, 17.05], [-10.25, 7.08, 17.91], [0.16, 2.95, 17.91], [-12.01, 5.46, 18.51], [1.92, 4.57, 18.51], [1.61, 2.51, 19.37], [-7.8, 5.02, 19.37], [-0.15, 1.36, 20.22], [-9.95, 8.66, 20.25], [0.61, 3.65, 20.81], [-10.72, 6.37, 20.88], [-8.96, 7.48, 21.74], [-10.53, 5.0, 21.72], [-0.85, 4.56, 22.51], [-9.27, 5.5, 22.6], [-10.52, 8.04, 23.3], [0.32, 1.99, 23.02], [-13.25, 5.02, 23.91], [1.45, 2.51, 24.09], [0.67, 3.72, 24.86], [-11.72, 6.13, 24.89], [-1.34, 1.08, 6.83], [-6.44, 3.93, 6.81], [0.47, 5.01, 7.87], [-1.14, 2.51, 7.61], [-2.49, 2.21, 8.56], [-5.32, 2.81, 8.58], [-0.97, 5.44, 9.25], [-3.61, 4.59, 9.26], [-3.9, 2.51, 10.08], [-0.0, 0.0, 10.11], [-2.42, 6.38, 10.96], [-2.15, 3.65, 10.96], [-4.91, 3.65, 11.56], [-2.89, 1.36, 11.55], [-1.14, 2.51, 12.42], [0.47, 5.02, 12.42], [-6.35, 4.57, 13.28], [1.77, 5.46, 13.28], [-2.6, 2.95, 13.88], [-5.2, 2.07, 13.88], [3.22, 5.02, 14.74], [-3.9, 2.51, 14.74], [-4.04, 3.88, 15.59], [-0.54, 6.15, 15.59], [-1.0, 1.14, 16.2], [-6.8, 3.88, 16.2], [0.47, 5.02, 17.05], [-1.14, 2.51, 17.05], [-2.45, 2.07, 17.91], [-5.35, 2.95, 17.91], [-0.98, 5.46, 18.51], [-3.59, 4.57, 18.51], [-3.9, 2.51, 19.37], [3.22, 5.02, 19.37], [-2.42, 6.39, 20.23], [-2.15, 3.65, 20.22], [-4.87, 3.67, 20.84], [-2.89, 1.36, 20.83], [-1.16, 2.49, 21.67], [0.47, 5.01, 21.68], [-6.31, 4.58, 22.55], [1.71, 5.45, 22.61], [-2.54, 2.92, 23.21], [-5.19, 2.14, 23.15], [-2.22, 5.08, 23.92], [-3.88, 2.52, 24.05], [-3.87, 3.97, 24.83], [-0.69, 6.16, 24.89], [-9.96, 6.73, 39.28], [1.68, 3.2, 38.8], [-1.59, 0.73, 38.15], [-9.99, 9.23, 37.64], [-11.61, 7.41, 36.64], [-9.93, 5.85, 36.04], [-9.97, 8.38, 35.4], [1.66, 4.92, 34.77], [-9.95, 6.73, 33.86], [1.68, 3.28, 33.24], [-1.59, 0.77, 32.57], [-9.99, 9.23, 31.95], [-11.59, 7.46, 31.0], [-9.95, 5.88, 30.42], [-9.88, 8.37, 29.76], [1.68, 4.92, 29.24], [-9.77, 6.83, 28.01], [1.78, 3.23, 27.83], [-1.52, 0.64, 27.08], [-9.95, 9.11, 26.48], [-6.65, 6.73, 39.28], [-8.32, 8.21, 38.8], [-11.59, 5.75, 38.15], [-9.91, 4.22, 37.64], [-8.31, 7.41, 36.64], [-6.63, 5.85, 36.04], [-6.67, 8.38, 35.4], [-11.57, 4.92, 34.77], [-6.64, 6.73, 33.86], [-8.33, 8.29, 33.24], [-11.59, 5.78, 32.57], [-9.91, 4.22, 31.95], [-8.31, 7.43, 31.07], [-6.62, 5.86, 30.48], [-6.7, 8.4, 29.83], [-11.55, 5.01, 29.09], [-6.73, 6.71, 28.35], [-8.09, 8.38, 27.61], [-11.59, 5.81, 26.96], [-9.77, 4.44, 26.39], [-3.26, 1.72, 39.28], [-4.93, 3.2, 38.8], [-4.98, 5.75, 38.15], [-3.3, 4.22, 37.64], [-4.92, 2.39, 36.64], [-0.01, 5.85, 36.04], [-3.28, 3.36, 35.4], [-4.96, 4.92, 34.77], [-3.25, 1.71, 33.86], [-4.94, 3.28, 33.24], [-4.98, 5.78, 32.57], [-3.29, 4.22, 31.95], [-4.95, 2.41, 31.02], [-0.08, 5.86, 30.39], [-3.3, 3.33, 29.73], [-5.01, 4.9, 29.11], [-3.27, 1.64, 28.13], [-4.95, 3.2, 27.68], [-5.36, 5.67, 26.95], [-3.5, 4.4, 26.51], [-3.34, 6.73, 39.28], [-8.24, 3.2, 38.8], [-8.28, 5.75, 38.15], [-6.6, 4.22, 37.64], [-5.0, 7.41, 36.64], [-3.32, 5.85, 36.04], [-6.58, 3.36, 35.4], [-8.27, 4.92, 34.77], [-3.34, 6.73, 33.86], [-8.24, 3.28, 33.24], [-8.28, 5.78, 32.57], [-6.6, 4.22, 31.95], [-4.99, 7.43, 31.03], [-3.33, 5.83, 30.33], [-6.6, 3.29, 29.74], [-8.28, 4.92, 29.18], [-3.46, 6.75, 27.92], [-8.45, 3.22, 27.78], [-8.08, 5.67, 26.96], [-6.77, 3.81, 26.34], [0.05, 1.72, 39.28], [-1.63, 3.2, 38.8], [-1.67, 5.75, 38.15], [0.01, 4.22, 37.64], [-1.61, 2.39, 36.64], [0.07, 0.84, 36.04], [0.03, 3.36, 35.4], [-1.65, 4.92, 34.77], [0.05, 1.71, 33.86], [-1.63, 3.28, 33.24], [-1.67, 5.78, 32.57], [0.01, 4.22, 31.95], [-1.64, 2.41, 31.02], [0.11, 0.87, 30.42], [0.0, 3.36, 29.77], [-1.69, 4.89, 29.02], [0.03, 1.8, 28.13], [-1.74, 3.23, 27.49], [-1.62, 5.62, 26.77], [0.19, 3.98, 26.49]], "largest_force_eV_per_A": 0.058}, "run_times": ["structure search with the learned potential PET-MAD and D3 (244 atoms): 1,154 s on 16 vCPUs (AMD EPYC).", "r²SCAN+rVV10 potentials and edges of a bulk crystal in our DFT code (12 atoms): 7 s on 16 vCPUs (AMD EPYC).", "HSE06 band edges of a bulk crystal in our DFT code (12 atoms): 29 s on 16 vCPUs (Intel Xeon).", "r²SCAN+rVV10 relaxation of a slab in our DFT code, 3 runs (100 to 244 atoms): 275 to 2,210 s each on 16 vCPUs (AMD EPYC, Intel Xeon).", "r²SCAN+rVV10 single point of a slab in our DFT code, 3 runs (100 to 244 atoms): 80 to 508 s each on 16 vCPUs (AMD EPYC)."]}